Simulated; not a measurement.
{"series": "Single impacts of Ar at 25 eV on monoclinic HfO₂(-111), at 30° from the normal, aimed at point 2 of an evenly scattered sequence", "what_changes": "the surface's ending or coverage, and with it the atoms at the aim", "about": "These values are gathered from the members' own records, and the series may have further members that aren't given here. A pair of members is compared in the methods that have both. The methods disagree on it if two put it in opposite orders, each by more than any stated margin, and it's otherwise too close to tell if one is within that margin. Signs are counted likewise. A percentage is null where the mean size is within the margin. Agreement between methods doesn't show that they're right.", "quantities": [{"quantity": "the share of its energy that the projectile takes away, in %", "methods_and_checks": ["Each value is from one trajectory of a neutral atom into a slab at rest, by Born–Oppenheimer dynamics in VASP in the functional that is named. It hasn't been checked against measurements. The periodic cells are small, which can change what leaves and the damage. Such cells were tested against much larger ones with Ar, on a learned potential. Where either cell lost an atom off its top, both lost as many in about 70%. The counts of broken bonds differed by 28% of their mean. Bonds are judged by distance."], "members": [{"member": "bare monoclinic HfO₂(-111)", "note": "In r²SCAN: The Ar is reflected, and keeps 13.33 eV (53.3% of its energy). Nothing else leaves within 251 fs. No bond is left broken or new.", "r²SCAN": 53.3}, {"member": "fluorinated monoclinic HfO₂(-111), with 18.3 F per nm²", "note": "In r²SCAN: The Ar is reflected, and keeps 3.35 eV (13.4% of its energy). Nothing else leaves within 465 fs. No bond is left broken or new. Its own record lists a doubt.", "r²SCAN": 13.4}]}, {"quantity": "the projectile's greatest depth beneath the top layer of Hf atoms, in Å", "methods_and_checks": ["Each value is from one trajectory of a neutral atom into a slab at rest, by Born–Oppenheimer dynamics in VASP in the functional that is named. It hasn't been checked against measurements. That layer's height is the one above which the slab at rest has about one such atom per 30 Å²."], "members": [{"member": "bare monoclinic HfO₂(-111)", "note": "Its highest Hf, which is bonded to 6 O, lies 0.3 Å above that layer, and its highest atom of any kind 1.2 Å.", "r²SCAN": -1.26}, {"member": "fluorinated monoclinic HfO₂(-111), with 18.3 F per nm²", "note": "Its highest Hf, which is bonded to 3 O and 5 F, lies 0.3 Å above that layer, and its highest atom of any kind 2.1 Å. Its own record lists a doubt.", "r²SCAN": -1.97}]}, {"quantity": "the greatest kinetic energy of any of the slab's atoms, in eV", "methods_and_checks": ["Each value is from one trajectory of a neutral atom into a slab at rest, by Born–Oppenheimer dynamics in VASP in the functional that is named. It hasn't been checked against measurements."], "members": [{"member": "bare monoclinic HfO₂(-111)", "r²SCAN": 7.94}, {"member": "fluorinated monoclinic HfO₂(-111), with 18.3 F per nm²", "note": "Its own record lists a doubt.", "r²SCAN": 7.88}]}, {"quantity": "the potential energy at the step with the greatest force on the projectile, in eV", "methods_and_checks": ["Single points in VASP on structures from one r²SCAN trajectory for each member, counted from the slab at rest and the projectile far away. All the methods share those structures, and what an impact leaves is partly chance, so their agreement doesn't make a jump between members a trend. No such energy has been checked against a measurement."], "members": [{"member": "bare monoclinic HfO₂(-111)", "r²SCAN": 17.48, "r²SCAN+rVV10": 17.27, "PBEsol": 16.78, "RPBE": 18.28}, {"member": "fluorinated monoclinic HfO₂(-111), with 18.3 F per nm²", "note": "Its own record lists a doubt.", "r²SCAN": 6.81, "r²SCAN+rVV10": 6.65, "PBEsol": 6.41, "RPBE": 7.35}], "agreement": {"margin": 0.2, "all methods": {"on_each_member's_sign": {"agree": 2, "disagree": 0}, "on_each_pair's_order": {"agree": 1, "disagree": 0}}, "r²SCAN+rVV10 against r²SCAN": {"on_each_member's_sign": {"agree": 2, "disagree": 0}, "on_each_pair's_order": {"agree": 1, "disagree": 0}, "mean_difference": -0.185, "mean_absolute_difference_as_percent_of_the_mean_size": 1.5, "mean_absolute_difference_in_changes_between_members_as_percent_of_their_mean_size": 0.5}, "PBEsol against r²SCAN": {"on_each_member's_sign": {"agree": 2, "disagree": 0}, "on_each_pair's_order": {"agree": 1, "disagree": 0}, "mean_difference": -0.55, "mean_absolute_difference_as_percent_of_the_mean_size": 4.5, "mean_absolute_difference_in_changes_between_members_as_percent_of_their_mean_size": 2.8}, "RPBE against r²SCAN": {"on_each_member's_sign": {"agree": 2, "disagree": 0}, "on_each_pair's_order": {"agree": 1, "disagree": 0}, "mean_difference": 0.67, "mean_absolute_difference_as_percent_of_the_mean_size": 5.5, "mean_absolute_difference_in_changes_between_members_as_percent_of_their_mean_size": 2.4}}}]}